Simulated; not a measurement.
{"formula": "Y2Mg17Ru4", "space_group": "I-42m", "property": "Bader charges", "method": {"name": "r²SCAN, with Bader's analysis of the density", "program": "our DFT code", "known_error": "In our tests on over 100 crystals, our DFT code's and VASP's mean charges of an element differed by 0.01 e in the median, and by about 0.3 e at most, in perchlorates, where our DFT code's match a calculation with all the electrons."}, "notes": ["Sites are numbered by element in the order of the structure's list, and are given only where an element's atoms differ by 0.05 e or more.", "A Bader charge is not an oxidation state: in a salt it's usually smaller, and in an alloy it also counts how the atoms share the space.", "Our own script averages the atoms' charges, and gives any maximum of the density on a bond between two like atoms of a non-metal or metalloid to those atoms.", "Electrons between the atoms, as in an electride, count as an atom's unless the density has a maximum there."], "structure": {"cell": {"a": 9.925, "c": 9.974}, "sites": [["Y", "4e", 0, 0, 0.3315], ["Mg", "2a", 0, 0, 0], ["Mg", "8g", 0.3072, 0, 0.5], ["Mg", "8i", 0.2164, 0.2164, 0.0692], ["Mg", "16j", 0.0492, 0.2957, 0.8112], ["Ru", "8i", 0.1821, 0.1821, 0.3333]], "relaxed_in": "r²SCAN", "starting_structure": "a guess, made by putting other elements into another crystal's structure, and relaxing or resizing it with learned potentials"}, "values": {"mean_charges_e": {"Y": 1.22, "Mg": 1.18, "Ru": -5.6}, "charges_of_unlike_sites_e": {"Mg1": -0.14, "Mg2": 1.24, "Mg3": 1.26, "Mg4": 1.26}, "mean_basin_volumes_Å3": {"Y": 19.3, "Mg": 11.0, "Ru": 66.2}}, "ground_state": {"method": "r²SCAN", "program": "our DFT code", "energy_above_hull_meV_per_atom": 76, "magnetic_order": "none"}, "run_times": {"this_property": ["Our DFT code, r²SCAN single point with Bader charges (23 atoms, 192 k-points): 17 s on 16 vCPUs (AMD EPYC)."]}}